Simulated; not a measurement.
{"reaction": "Nb(N(CH3)2)5 + Si2H6 → Nb(N(CH3)2)4(SiH3) + SiH3N(CH3)2", "what": "Silylation in the gas: N(CH3)2 on Nb changes places with SiH3 on the Si of Si2H6.", "about": "One reaction of two uncharged molecules in the gas. The first is a precursor for atomic layer or chemical vapour deposition, a fragment of one or the product of its earlier exchanges, and the other a co-reactant, etchant, by-product or radical that it may meet. Such reactions run where doses overlap, and are only analogues of those on a surface. The reaction was listed by rule, so the same pair may react faster in another way, and its molecules may never have been made. Each is taken as a monomer, though some, such as BH3 and many of Al's, dimerise. Formulas show which atoms are joined, and no multiple bonds.", "method": {"program": "PySCF 2.15.1, in Gaussian basis sets with density fitting. Elements beyond Kr have scalar-relativistic core potentials, and lighter ones no relativity.", "search": "The learned potential OrbMol-v2 searched each molecule's shapes, conformers and spins. It sought the path from random guesses with the bonds half made, and by drawing the free molecules together, and followed each saddle down on both sides. Isomers of one complex are taken to interconvert freely.", "structures": "The lowest few forms of each molecule and the lowest path's saddles were relaxed in ωB97X-D3(BJ), in def2-TZVP with def2-SVP on C and H. So were that path's intermediates, and the reactants' complex and the deepest one where the potential binds them by over 34 kJ/mol, in one whole spin. That functional also gave the harmonic vibrations (by finite differences), the dipoles, the Mayer bond orders and the Hirshfeld charges, whose free atoms are spherical, spin-restricted Hartree–Fock ones.", "energies": "Single points on those structures in def2-TZVPD, with no counterpoise correction. ωB97M-V is the main method, and each molecule has the spin that is lowest in it. Open shells are unrestricted, and so is a singlet saddle, pair's complex or molecule with a partly filled d shell, where ωB97X-D3(BJ) finds that lower. Those states were tested for stability only in that functional, from which the others start. The d⁰ molecules of Cr, Ru and Os were tested too, unless a doubt says otherwise, but are taken as open shells only where all four functionals prefer that by 8 kJ/mol or more, since exact exchange favours it. Other singlet molecules are restricted and untested. r²SCAN has no exact exchange, and usually puts barriers too low. Spin–orbit coupling is left out, but for the levels of free O, OH and halogen atoms, which are from separate first-order PBE0 runs in our DFT code.", "thermal_terms": "Ideal gases at 1 bar, of rigid rotors with unscaled harmonic vibrations, each in one conformer. The entropy of modes under about 100 cm⁻¹ is damped by Grimme's formula. All the methods share these terms.", "rates": "Transition-state theory from the free reactants over each saddle, with Eckart's tunnelling. That is in series with their meeting, as hard spheres 5 Å across, and with the products' parting, by detailed balance with such a meeting (or for a single product, with its falling apart at kT/h). They're forward rates, in the limit of high pressure, with any complex in a steady state. An error of 10 kJ/mol changes one eightfold at 300 °C. The shared entropies' error can be tenfold too, and isn't in the spread."}, "known_errors": ["Against measurements on small molecules, ωB97M-V missed three of our five marks. Its reaction enthalpies are off by 7 kJ/mol on average (8%) in 27 cases with no transition metal, which passed, and by 20 (24%) in 14 with one, which missed. Its 16 rates of abstraction are off threefold on average, which passed. Its 12 other rates are off twentyfold, and their changes between like cases by 106%, which missed. The worst are its only two of transition metals: Ti(NMe2)4 with NH3 is ten million times too slow, for no known reason, and Fe(CO)4 with H2, which changes spin, 20,000 times too fast. Its 20 activation energies are off by 7 kJ/mol (42%), which missed. In that order CCSD(T), which lacks that Ti case, is off by 6%, 16%, elevenfold, eightfold and 21%. Four more cases have no calculated rate. Nearly all the rates are of silanes and germanes, and none is of Mo, W, Ru, Rh or Ir, nor of an exchange between centres, a silylation, an addition to an oxo or a transfer of O.", "In 47 random cases with a rate, most of them small, a separate search from other random starts gave one over ten times higher in 1 (2%), by 300,000 times, and over ten times lower in 2.", "DFT refines only the potential's lowest saddle for a stage, unless that fails. "], "molecules": {"Nb(N(CH3)2)5": {"spin": "singlet", "reacting_bonds": ["Nb–N 2.03 Å, order 0.93"], "charges_e": ["Nb +0.85"], "dipole_D": 0.55, "symmetry_number": 2}, "Si2H6": {"spin": "singlet", "reacting_bonds": ["Si–Si 2.33 Å, order 0.95"], "charges_e": ["Si +0.20"], "dipole_D": 0.0, "symmetry_number": 6}, "Nb(N(CH3)2)4(SiH3)": {"spin": "singlet", "reacting_bonds": ["Nb–Si 2.62 Å, order 0.95"], "charges_e": ["Nb +0.73"], "dipole_D": 3.54, "symmetry_number": 1}, "SiH3N(CH3)2": {"spin": "singlet", "reacting_bonds": ["Si–N 1.72 Å, order 1.11"], "charges_e": ["Si +0.34"], "dipole_D": 1.06, "symmetry_number": 1}}, "reaction_enthalpy_at_298_K_kJ_mol": {"ωB97M-V": -1.3, "PW6B95-D3(BJ)": 5.1, "PBE0-D3(BJ)": 2.7, "r²SCAN-D4": 12.5, "range": "13.8 kJ/mol, of values near zero", "signs": "too near zero to tell"}, "of_which_zero_point_kJ_mol": 2.5, "reaction_entropy_at_298_K_J_mol_K": 37.8, "ωB97M-V_reaction_free_energy_at_1_bar_kJ_mol": {"100 °C": -15.0, "200 °C": -18.1, "300 °C": -21.0, "400 °C": -23.8}, "paths": [{"whole_spin": "singlet", "tries": 224, "path": "The lowest found. A lower one may exist.", "stages": [{"saddle_between": "the reactants' complex and the products' complex, by descents in DFT", "imaginary_mode_cm-1": "211i", "enthalpy_over_the_free_reactants_at_298_K_kJ_mol": {"ωB97M-V": 102.4, "PW6B95-D3(BJ)": 80.3, "PBE0-D3(BJ)": 101.1, "r²SCAN-D4": 108.8, "range": "28.5 kJ/mol, 29% of their mean size", "signs": "agree"}, "of_which_zero_point_kJ_mol": 21.1, "entropy_at_298_K_J_mol_K": -225.4, "parting": ["Nb–N 2.32 Å, order 0.35", "Si–Si 2.48 Å, order 0.73"], "forming": ["Nb–Si 3.03 Å, order 0.34", "Si–N 1.95 Å, order 0.57"], "other_bonds_between_the_two": ["Nb–H 2.52 Å, order 0.16", "Nb–Si 3.20 Å, order 0.15"], "charge_on_the_first_reactants_atoms_e": 0.32, "structure_Å": "Nb 0.00 0.00 0.00; C -0.80 -2.98 -0.31; H -1.52 -2.64 0.44; H -0.19 -3.78 0.13; H -1.37 -3.41 -1.15; N 0.03 -1.87 -0.77; C 0.81 -2.30 -1.93; H 1.44 -1.48 -2.30; H 1.46 -3.16 -1.69; H 0.12 -2.60 -2.75; C 2.64 0.54 1.80; H 3.70 0.32 2.05; H 2.53 1.61 1.60; H 2.05 0.29 2.69; N 2.21 -0.28 0.66; C 3.26 -0.16 -0.37; H 3.50 0.89 -0.56; H 4.18 -0.67 -0.03; H 2.94 -0.63 -1.31; C -2.72 -0.80 -1.25; H -2.04 -1.30 -1.94; H -3.36 -0.10 -1.83; H -3.39 -1.56 -0.82; N -2.00 -0.07 -0.22; C -2.98 0.51 0.69; H -3.63 -0.28 1.12; H -2.50 1.03 1.52; H -3.65 1.22 0.16; C -0.10 0.78 -2.92; H -0.77 1.63 -3.15; H -0.69 -0.14 -2.94; H 0.66 0.71 -3.72; N 0.54 0.95 -1.63; C 1.43 2.10 -1.62; H 1.80 2.30 -0.60; H 2.29 1.95 -2.29; H 0.89 3.00 -1.96; C -0.14 1.86 2.64; H -1.15 2.08 3.05; H 0.50 2.73 2.87; H 0.25 1.00 3.19; N -0.20 1.62 1.22; C -0.78 2.80 0.57; H -1.73 3.09 1.06; H -0.09 3.66 0.64; H -1.00 2.61 -0.49; Si 0.02 -1.61 2.57; H -1.11 -0.70 2.16; H 0.37 -1.09 3.93; H -0.66 -2.91 2.77; Si 2.04 -2.13 1.23; H 3.07 -2.05 2.32; H 2.74 -2.54 -0.03; H 1.51 -3.54 1.49"}], "lowest_complexes_found": [{"what": "the products' complex", "enthalpy_over_the_free_reactants_at_298_K_kJ_mol": {"ωB97M-V": -17.7, "PW6B95-D3(BJ)": -14.0, "PBE0-D3(BJ)": -10.9, "r²SCAN-D4": 1.4, "range": "19.1 kJ/mol, 174% of their mean size", "signs": "too near zero to tell"}, "entropy_at_298_K_J_mol_K": -150.6, "parting": ["Nb–N 4.38 Å, order 0.00", "Si–Si 3.82 Å, order 0.00"], "forming": ["Nb–Si 2.61 Å, order 0.96", "Si–N 1.72 Å, order 1.07"], "charge_on_the_first_reactants_atoms_e": 0.12}]}], "rates": {"°C": [100, 200, 300, 400], "log10_rate_constant_cm3_per_molecule_and_s": {"ωB97M-V": [-32.5, -29.2, -27.0, -25.5], "PW6B95-D3(BJ)": [-29.4, -26.8, -25.0, -23.8], "PBE0-D3(BJ)": [-32.3, -29.0, -26.9, -25.4], "r²SCAN-D4": [-33.4, -29.9, -27.6, -26.0], "range": [4.0, 3.1, 2.6, 2.2]}, "ωB97M-V_log10_chance_per_collision": [-22.9, -19.7, -17.6, -16.1], "ωB97M-V_limited_at_300_°C_by": "a saddle", "ωB97M-V_tunnelling_factor_at_the_highest_saddle": [1.0, 1.0, 1.0, 1.0]}, "run_times": ["search over shapes, conformers and spins, with the learned potential OrbMol-v2, 2 runs (41 to 46 atoms): 276 to 304 s each on 16 vCPUs (AMD EPYC).", "ωB97X-D3(BJ) relaxations and vibrations, and single points in four functionals, in PySCF, 2 runs (41 to 46 atoms): 5,596 to 6,628 s each on 32 vCPUs (AMD EPYC).", "search over shapes, conformers and spins, with the learned potential OrbMol-v2, 2 runs (8 to 13 atoms): 16 to 20 s each on 4 vCPUs (AMD EPYC, Intel Xeon).", "ωB97X-D3(BJ) relaxations and vibrations, and single points in four functionals, in PySCF, 2 runs (8 to 13 atoms): 60 to 245 s each on 4 vCPUs (AMD EPYC).", "search for a reaction's path, with the learned potential OrbMol-v2 (54 atoms): 3,289 s on 16 vCPUs (Intel Xeon).", "ωB97X-D3(BJ) saddle search and vibrations, and single points in four functionals, in PySCF (54 atoms): 45,056 s on 32 vCPUs (Intel Xeon).", "ωB97X-D3(BJ) relaxation of a complex, its vibrations, and single points in four functionals, in PySCF (54 atoms): 23,767 s on 32 vCPUs (AMD EPYC).", "search for a reaction's path, with the learned potential OrbMol-v2 (54 atoms): 5,554 s on 32 vCPUs (AMD EPYC)."]}